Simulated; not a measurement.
{"formula": "K3InSi2O7", "space_group": "P6_3/mmc", "property": "orbital make-up of the electronic states", "method": {"name": "r²SCAN, with Löwdin's projections of the states", "program": "our DFT code", "known_error": "In our tests on 61 crystals, our DFT code and VASP agreed within 0.05 eV on a centre and 1 point on a share nine times in ten, but another choice of orbitals often changes a share by 10 to 60% of itself, and typically moves a centre by 0.1 eV, or by 0.3 for an early metal's d and 0.7 for a metal's p."}, "notes": ["Our DFT code projects the states on free atoms' orbitals, made orthogonal by Löwdin's method, and our own script averages over energy, so counts and shares are approximate.", "A shell's centre is the mean energy of the middle 80% of its filled states, over all its element's atoms, and its marks are the means around their 10% and 90% points. Its count includes its share of the bonds, so a formally empty shell has one too.", "What a shell has below the lowest energy that is counted, as in the 2s bands of N, O and F, is left out, so its count can be short.", "Energies are from the valence-band top, and states are counted down to −12 eV, or −17 for K 3p and In 5s. A shell may have gaps between its marks, so its centre is a mean and needn't be a level. Weight in a distant band can pull a mark far out, and the centre too.", "The shares of the highest filled and the lowest empty state are means over any states that are degenerate with them. Those within 0.3 eV can differ, since a flatter band nearby can outweigh that state.", "These states are calculated without spin–orbit coupling, which would split In 5p.", "The remaining notes are on the crystal's structure and ground state.", "The gap in r²SCAN is typically 20 to 30% too narrow, by our tests."], "caution": "Some of these results are doubtful; see the notes after them.", "structure": {"cell": {"a": 5.647, "c": 13.838}, "sites": [["K", "2b", 0, 0, 0.25], ["K", "4f", "1/3", "2/3", 0.5904], ["In", "2a", 0, 0, 0], ["Si", "4f", "1/3", "2/3", 0.1304], ["O", "2c", "1/3", "2/3", 0.25], ["O", "12k", 0.1756, 0.3512, 0.095]], "relaxed_in": "r²SCAN", "starting_structure": "a guess, made by putting other elements into another crystal's structure, and relaxing or resizing it with learned potentials"}, "values": {"filled_shells": {"K 3p": {"electrons_per_atom": 6.0, "centre_eV": -11.78, "lower_mark_eV": -12.0, "upper_mark_eV": -11.5}, "In 5s": {"electrons_per_atom": 0.5, "centre_eV": -6.06, "lower_mark_eV": -7.3, "upper_mark_eV": -4.0}, "In 5p": {"electrons_per_atom": 0.8, "centre_eV": -4.02, "lower_mark_eV": -6.5, "upper_mark_eV": -1.8}, "Si 3p": {"electrons_per_atom": 0.9, "centre_eV": -3.84, "lower_mark_eV": -6.7, "upper_mark_eV": -1.9}, "O 2p": {"electrons_per_atom": 5.2, "centre_eV": -2.18, "lower_mark_eV": -5.5, "upper_mark_eV": -0.5}}, "shares_within_0.3_eV_of_the_valence_band_top_percent": {"O 2p": 98, "the rest": 1}, "shares_within_0.3_eV_of_the_conduction_band_bottom_percent": {"In 5s": 8, "O 2p": 3, "Si 3p": 1, "the rest": 87}, "shares_of_the_highest_filled_state_percent": {"O 2p": 99, "the rest": 1}, "shares_of_the_lowest_empty_state_percent": {"In 5s": 9, "Si 3p": 1, "O 2p": 1, "the rest": 89}}, "ground_state": {"method": "r²SCAN", "program": "our DFT code", "energy_above_hull_meV_per_atom": 0, "magnetic_order": "none"}, "notes_on_the_results": {"notes": ["The highest energy at which K 3p holds most of the states is −11.42 eV, and the next band begins 2.95 eV above that.", "The rest of the states lies in shells that aren't named, such as most elements' outer s, or in no orbital, as between the atoms. At the conduction-band bottom it is so large that the named shells are a poor description. Most metals' empty p shells aren't projected on, so their neighbours' counts and shares take in part of that weight."]}, "run_times": {"this_property": ["Our DFT code, r²SCAN single point with density of states (26 atoms, 75 k-points, 576-point k-mesh for the density of states): 24 s on 16 vCPUs (Intel Xeon)."]}}